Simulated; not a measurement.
{"property": "nucleation of a metal on a surface: a small cluster, flat against heaped", "metal": "Au", "atoms": 6, "substrate": "β-Si₃N₄(10-10) with 4.5 NH₂ and 4.5 NH per nm²", "series": ["Au clusters on β-Si₃N₄(10-10) with 4.5 NH₂ and 4.5 NH per nm², by the number of atoms", "Clusters of 6 atoms on β-Si₃N₄(10-10) with 4.5 NH₂ and 4.5 NH per nm², by the metal", "Clusters of 6 Au atoms, by the substrate"], "slab": "The slab was cut from the bulk crystal, with six planes of Si. Its lowest layers are held at the bulk's places, and their cut bonds are capped with H. Its top was annealed with the learned potential PET-MAD-S 1.6, and r²SCAN+rVV10 then chose among several forms. Its cell has 120 atoms.", "method": "Plane-wave PAW DFT, with a dipole correction, a 2×2 k-mesh and 0.03 eV of Gaussian smearing, from which the energies are extrapolated to none. r²SCAN+rVV10 (cutoff 510 eV) chose the structures. PBEsol (510 eV) and rev-vdW-DF2 (510 eV) relaxed those again wherever they give a value, with no wider search. All are on r²SCAN+rVV10's lattice. HSE06+D3(BJ) (510 eV) gives single points on r²SCAN+rVV10's structures. In the DFT code each final energy had a search for lower electronic states with collinear spins, which doesn't try every magnetic order. There is no spin–orbit, zero-point or thermal term, and no vibrations were calculated. The free atom is in each method's lowest state, which needn't be the real atom's.", "search": "The learned potentials PET-MAD-S v1.6.0 and PET-OMat-S v1.0.0 (with D3) and a third one relaxed 530 random, grown and altered starts, and any that split or came within 4.3 Å of its periodic image was dropped. r²SCAN+rVV10 at 450 eV on a 1×1 k-mesh shifted off Γ began to relax 22 of their low structures, and went on with 7, of which 4 had the full settings. A potential also chose some of the relaxations' steps, but every structure here ends on DFT's own forces (at most 0.06 eV/Å, or 0.08 in the other relaxed methods).", "definitions": "A cluster is heaped if an atom sits on top of others, or stands over 1.2 Å above one and clearly further from the slab, so an upright one counts. Any other is called flat, and can be tilted, puckered or even three-dimensional. Either may be a saddle. One under which a bond of the slab has parted counts apart, as reacted. Reactions, alloying and defects weren't searched for. But for their difference, the energies are of the lower of flat and heaped, and a positive binding is a gain.", "known_errors": "This method missed our own marks against measurements. In r²SCAN+rVV10, dimers' binding on metals had a median error of 47% (0.09 eV; always guessing the measured median gives 34%), too strong in 6 of 14, with the right sign in 10 of 11 changes over 0.1 eV. Lone atoms' binding, nearly all on metals, had a median error of 26% (0.53 eV; always guessing the measured median gives 15%), too strong in 21 of 26, with the right sign in 48 of 62 changes over 0.1 eV. Whether the flat cluster of six is the lower gave the observed wetting in 50 of 59 pairs, and wrongly said 'wets' in 9 and 'does not wet' in 0, while guessing that metals alone are wetted gets 50. No nitride, silica or passivated face was among these. A search of twice the effort from another seed, on 25 random pairs of this sort, ended over 0.1 eV lower for 8 of 129 structures and as much higher for 1 (by at most 1.2 eV, or 11% of that one's binding against free atoms). It found 6 forms that the first hadn't, and missed 3. With a denser mesh (and a metal one layer thicker) or a wider sheet, the binding per atom of 12 clusters of four against free atoms moved by at most 0.09 eV (2%). Heaped less flat moved by at most 0.11 eV (10% of its mean size), but for one case whose new search missed the lowest heap, by 2.0 eV.", "doubts": ["Some of these results are doubtful; see the notes after them."], "energies_eV": {"heaped less flat, for the whole cluster (positive if flat is lower)": {"r²SCAN+rVV10": 0.18, "PBEsol": 0.14, "rev-vdW-DF2": 0.17, "HSE06+D3(BJ)": 0.16}, "binding per atom, against lone adatoms": {"r²SCAN+rVV10": 1.39, "PBEsol": 1.5, "rev-vdW-DF2": 1.35, "HSE06+D3(BJ)": 1.38}, "binding of the last atom, against a lone adatom": {"r²SCAN+rVV10": 2.09, "PBEsol": 2.21, "rev-vdW-DF2": 2.03}, "energy per atom over the bulk metal": {"r²SCAN+rVV10": 1.05, "PBEsol": 1.01, "rev-vdW-DF2": 0.86}, "binding per atom, against free atoms": {"r²SCAN+rVV10": 2.77, "PBEsol": 2.72, "rev-vdW-DF2": 2.51, "HSE06+D3(BJ)": 2.54}, "binding against two clusters, of 4 and 2 atoms": {"r²SCAN+rVV10": 0.33, "PBEsol": 0.38, "rev-vdW-DF2": 0.2, "HSE06+D3(BJ)": 0.25}, "binding against two clusters, of 3 and 3 atoms": {"r²SCAN+rVV10": 1.53, "PBEsol": 1.68, "rev-vdW-DF2": 1.51}}, "agreement_on_the_sign": {"heaped less flat, for the whole cluster (positive if flat is lower)": "all 4 methods agree", "binding per atom, against lone adatoms": "all 4 methods agree"}, "structures_in_r²SCAN+rVV10": {"surface_cell_ang": [[11.56, 0.0], [-1.57, 11.45]], "flat": {"shape": "planar", "raised_atoms": 0, "distances_between_neighbours_ang": [2.52, 2.57, 2.59, 2.66, 2.68, 2.7, 2.7], "each_atom's_nearest_in_the_slab_ang": ["N 2.11", "H 2.56, H 2.64", "N 2.24, H 2.42", "H 2.46, H 2.74", "N 2.26, H 2.54", "H 2.60"], "heights_over_the_clean_slab's_highest_atom_but_H_ang": [0.73, 1.2, 0.54, 1.05, 0.53, 1.25], "largest_move_of_a_slab_atom_but_H_ang": 0.55, "bader_charge_e": -0.51, "atoms'_Hirshfeld_moments_muB": [0.0, 0.0, 0.0, 0.0, 0.0, 0.0], "moment_of_the_cell_muB": 0.0, "highest_filled_and_lowest_empty_level_on_the_mesh_from_the_vacuum_eV": [-5.3, -3.29], "binding_within_the_cluster_lifted_off_and_frozen_eV": 10.5, "binding_of_that_frozen_cluster_to_the_slab_eV": 6.12, "distance_to_its_periodic_image_ang": 5.0, "atoms_from_its_middle_ang": ["Au 1.03 -3.15 -0.15", "Au 1.32 -0.50 0.31", "Au -3.32 1.42 -0.34", "Au -0.70 1.00 0.17", "Au -1.70 3.43 -0.35", "Au 3.37 -2.21 0.37"], "nearest_slab_atoms_ang": ["N -0.60 -4.30 -0.84", "N -4.79 -0.21 -0.82", "N -0.17 5.02 -0.86", "H -3.51 2.96 -2.19", "H -1.41 1.13 -2.18", "H 1.46 -5.58 -0.31", "H 0.63 4.42 -0.57", "H 0.63 -0.65 -2.14", "H 2.79 -2.55 -2.14", "H -1.47 -3.81 -0.56", "H 3.46 0.79 -0.55", "H -0.61 -5.24 -0.45", "H -4.50 -1.04 -0.32", "H -5.71 0.09 -0.48", "H 1.58 2.34 -0.54", "Si -0.53 -4.23 -2.63", "N -0.95 4.12 -3.36", "N 1.10 -4.59 -3.05", "Si -4.87 -0.37 -2.59", "N -3.66 3.24 -3.16", "H -2.46 -1.85 -0.27", "N -1.46 1.33 -3.18"]}, "heaped": {"shape": "three-dimensional", "raised_atoms": 3, "distances_between_neighbours_ang": [2.52, 2.55, 2.59, 2.66, 2.69, 2.7, 2.7], "each_atom's_nearest_in_the_slab_ang": ["N 2.29, H 2.61, H 2.62", "N 2.23, H 2.39", "H 2.43, H 2.77", "H 2.68", "H 2.94", "N 2.12, H 2.41"], "heights_over_the_clean_slab's_highest_atom_but_H_ang": [0.53, 0.52, 1.03, 1.37, 2.25, -0.18], "largest_move_of_a_slab_atom_but_H_ang": 0.52, "bader_charge_e": -0.51, "atoms'_Hirshfeld_moments_muB": [0.0, 0.0, 0.0, 0.0, 0.0, 0.0], "moment_of_the_cell_muB": 0.0, "highest_filled_and_lowest_empty_level_on_the_mesh_from_the_vacuum_eV": [-5.28, -3.14], "binding_within_the_cluster_lifted_off_and_frozen_eV": 10.57, "binding_of_that_frozen_cluster_to_the_slab_eV": 5.87, "distance_to_its_periodic_image_ang": 5.6, "atoms_from_its_middle_ang": ["Au -1.61 3.56 -0.39", "Au -3.28 1.58 -0.40", "Au -0.68 1.08 0.11", "Au 0.90 -0.84 0.45", "Au 2.14 -3.03 1.33", "Au 2.53 -2.35 -1.10"], "nearest_slab_atoms_ang": ["N 3.11 -2.43 -3.14", "N -4.69 -0.09 -0.85", "N -0.08 5.20 -0.87", "H -3.42 3.10 -2.23", "H 3.88 -3.13 -2.93", "H -1.37 1.32 -2.21", "H 0.74 4.69 -0.53", "H 0.67 -0.47 -2.19", "H -4.28 -0.94 -0.44", "H -5.61 0.11 -0.45", "H 1.59 2.51 -0.57", "H -2.43 6.26 -0.53", "H -0.17 6.07 -0.35", "H -0.24 -3.66 -0.28", "H -2.22 -1.51 -0.43", "N -0.86 4.27 -3.39", "N 1.16 -4.45 -3.09", "Si -4.78 -0.22 -2.61", "N 0.85 -0.47 -3.19", "Si 2.06 -3.43 -4.16", "H 3.52 0.90 -0.60", "Si 4.07 -1.10 -3.79", "N -3.58 3.39 -3.20", "Si 0.15 5.43 -2.62"]}}, "states_in_HSE06+D3(BJ)": {"flat": {"moment_of_the_cell_muB": 0.0, "highest_filled_and_lowest_empty_level_on_the_mesh_from_the_vacuum_eV": [-5.29, -2.94]}, "heaped": {"moment_of_the_cell_muB": 0.0, "highest_filled_and_lowest_empty_level_on_the_mesh_from_the_vacuum_eV": [-5.27, -2.8]}, "clean slab": {"band_edges_from_the_vacuum_on_a_2x2_mesh_through_Gamma_eV": [-5.44, -0.76]}, "D3's_part_of_heaped_less_flat_which_can_jump_with_coordination_eV": 0.04}, "lone_adatom": {"binding_against_the_free_atom_eV": {"r²SCAN+rVV10": 1.38, "PBEsol": 1.22, "rev-vdW-DF2": 1.16, "HSE06+D3(BJ)": 1.15}, "in_r²SCAN+rVV10": {"each_atom's_nearest_in_the_slab_ang": ["N 2.20"], "heights_over_the_clean_slab's_highest_atom_but_H_ang": [0.67], "largest_move_of_a_slab_atom_but_H_ang": 0.31, "bader_charge_e": -0.24, "atoms'_Hirshfeld_moments_muB": [0.7], "moment_of_the_cell_muB": 1.0, "highest_filled_and_lowest_empty_level_on_the_mesh_from_the_vacuum_eV": [-4.37, -2.77]}}, "free_atom's_unpaired_electrons": {"r²SCAN+rVV10": 1.0, "PBEsol": 1.0, "rev-vdW-DF2": 1.0, "HSE06+D3(BJ)": 1.0}, "bulk_metal_cohesive_energy_eV": {"r²SCAN+rVV10": 3.82, "PBEsol": 3.73, "rev-vdW-DF2": 3.37}, "clean_slab_in_r²SCAN+rVV10": {"band_edges_from_the_vacuum_on_a_2x2_mesh_through_Gamma_eV": [-4.8, -0.71]}, "other_runs": "Those of the lone adatom, the clean slab and the other references are in this pair's record of two atoms, and each smaller cluster's in its own.", "notes_on_the_results": {"doubts": ["Under the lone adatom, a slab atom over 4.5 Å away moved by 1.4 Å, so its energy may include a change of the surface itself."]}, "run_times": ["relaxations with a learned potential, and not DFT, 5 runs (126 atoms): 1 to 48 s each on one shared H100.", "search for a cluster's structures on the learned potential PET-MAD-S v1.6.0 (126 atoms): 861 s on 8 vCPUs (Intel Xeon).", "search for a cluster's structures on the learned potential PET-OMat-S v1.0.0 (126 atoms): 1,157 s on 8 vCPUs (AMD EPYC).", "r²SCAN+rVV10 points of a first look at a cluster, in the DFT code, 9 runs (126 atoms): 11 to 12 s each on one H100.", "r²SCAN+rVV10 points of a first look at a cluster (first steps chosen on PET-OMat-S v1.0.0, corrected to them), in the DFT code, 7 runs (126 atoms): 19 to 41 s each on one H100.", "r²SCAN+rVV10 points of a first look at a cluster (first steps chosen on PET-MAD-S v1.6.0, corrected to them), in the DFT code, 6 runs (126 atoms): 21 to 37 s each on one H100.", "r²SCAN+rVV10 points that relax a cluster (first steps chosen on PET-MAD-S v1.6.0, corrected to them), in the DFT code, 2 runs (126 atoms): 18 to 19 s each on one H100.", "r²SCAN+rVV10 points that relax a cluster, in the DFT code, 2 runs (126 atoms): 15 to 18 s each on one H100.", "r²SCAN+rVV10 points that relax a cluster (first steps chosen on PET-OMat-S v1.0.0, corrected to them), in the DFT code, 3 runs (126 atoms): 17 to 20 s each on one H100.", "r²SCAN+rVV10 points that relax a cluster, with the search for lower states (first steps chosen on PET-MAD-S v1.6.0, corrected to them), in the DFT code, 2 runs (126 atoms): 25 to 32 s each on one H100.", "r²SCAN+rVV10 points that relax a cluster, with the search for lower states, in the DFT code (126 atoms): 25 s on one H100.", "r²SCAN+rVV10 points that relax a cluster, with the search for lower states (first steps chosen on PET-OMat-S v1.0.0, corrected to them), in the DFT code (126 atoms): 26 s on one H100.", "PBEsol points that relax a cluster, with the search for lower states (first steps chosen on PET-MAD-S v1.6.0, corrected to them), in the DFT code (126 atoms): 31 s on one H100.", "rev-vdW-DF2 points that relax a cluster, with the search for lower states (first steps chosen on PET-MAD-S v1.6.0, corrected to them), in the DFT code (126 atoms): 35 s on one H100.", "HSE06+D3(BJ) single point of a cluster on its slab, with the search for lower states, in the DFT code, 2 runs (126 atoms): 48 to 71 s each on one H100.", "r²SCAN+rVV10 single points of a cluster lifted off its slab, with the search for lower states, in the DFT code, 2 runs (6 atoms): 11 to 23 s each on one H100.", "PBEsol points that relax a cluster, with the search for lower states, in the DFT code (126 atoms): 23 s on one H100.", "rev-vdW-DF2 points that relax a cluster, with the search for lower states, in the DFT code (126 atoms): 24 s on one H100."]}